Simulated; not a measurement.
{"property": "local vibrational modes of a defect", "host": "diamond", "formula": "C", "defect": "Be on a site of C paired with O on a site of C", "symbol": "Be_C–O_C", "charge": "-2", "space_group_of_the_host": "Fd-3m", "series": ["Local modes of Be on a site of C paired with another defect, in diamond", "Local modes of Be_C–O_C in diamond, by charge", "Local modes of Be_C–O_C(-2) across hosts"], "method": "Every value is calculated by DFT, and not measured, in the plane-wave PAW program VASP 6.6.1, and is in the meta-GGA r²SCAN unless it's under another method's name. The cell has 96 sites, on the lattice of r²SCAN in our DFT code, with one mean-value k-point, a cutoff of 500 eV and the PAW files Be, C_GW_new and O_GW_new. Its charge has a uniform background, and its forces no correction for that. Each run began with a rough one in PBEsol, from neutral atoms, whose mismatch in charge can set off a BRMIX warning there. The form and spin that it starts from were the lowest at this charge in HSE06, in a search of many sites, shapes and spins in our DFT code, on an earlier build, in which this charge is stable for some Fermi levels. That leaves out states whose carrier spreads into the host's bands. Such a search misses a lower form in about 4% of cases. r²SCAN relaxed that start, and moved each light atom (O#2 and Be#1) by ±0.02 Å along three axes. The other force constants began as the perfect supercell's in r²SCAN, with guessed springs for new bonds. Those that a local mode needs were then calculated, by further moves along it, until at least 95% of it lay along calculated moves. That analysis is by our own code. To compare methods, the screened hybrid HSE06 and the GGAs PBEsol and RPBE were each set to relax the defect in that cell, and to move one light atom there along its stiffest axis. As a check, r²SCAN did the same in a larger cell, of 216 sites. All keep that one lattice. Each method's own would change its values. There is no dispersion term, spin–orbit coupling, temperature or zero-point expansion of the lattice.", "lab_check": "For modes of heavier atoms, r²SCAN passed a check against 45 measured lines in semiconductors, with none in an oxide. It found no mode for one. Its harmonic values of the rest were 2.0% off on average and 9% at worst, and its changes between defects in one host were 8% off, with the right sign in 269 of the 270 that were over 3%. HSE06 was about 2% off, and PBEsol and RPBE 3 to 4% too low. Over both H and heavier atoms, 45 isotope shifts were 4.6% off. Most of the measured lines were read in abstracts, reviews and tables, and no mode in a gap of the host's bands was among them.", "known_error": "In 95 defects in oxides, nitrides and other crystals with wide gaps, a cell of about twice this size changed local modes by 0.5% on average and 2.6% at most, but for one that relaxed otherwise. A 2×2×2 k-mesh changed those of about 120 defects by 0.2% on average and 3% at most. Harder PAW files at 950 eV changed 115 defects' modes by 0.5% on average and 7% at most. Moving every atom changed three defects' by at most 0.2%. A mode near a band's edge can count as local in one cell and not in another, and one can be missed if it's weakly localised, above all in a gap, or if it lies mostly on a displaced neighbour. Under 1,000 cm⁻¹ HSE06's values, which come from its forces, are now and then rough. ", "definitions": "A local mode here lies outside the perfect crystal's phonon bands (over 1% above their top, or in a gap and 2.5% clear of them), and has at least 30% of its kinetic energy on the light atoms and their neighbours. The defect's other atoms may have modes of their own, which are given apart, and only where they were calculated and lie over 2% above the bands. The point group is that of the atoms within about 3 Å of the defect, to 0.05 Å. Modes that it makes degenerate are given as one, at their mean, since the cell's shape and its k-points can split them, and can lower the point group too. Wavenumbers are harmonic unless they're called anharmonic, and are for each element's commonest isotope. Whether a mode shows in infrared absorption or Raman scattering isn't calculated. A light atom's force constants and own wavenumbers are with every other atom held, along its three principal axes, and aren't lines of a spectrum. Its quartiles are those of the wavenumbers among which its kinetic energy along that axis is shared once all atoms move. Inside the host's bands these are rough, since they rest mostly on the perfect crystal's force constants, and are no sharp lines. A small v is a vacancy.", "structure_in_r²SCAN": {"shape": "One Be lies on a 4-fold site of C, with 1 O at 1.59 Å and 3 C at 1.64 to 1.65 Å. One O lies 0.39 Å from a 4-fold site of C, with 2 C at 1.43 Å and 1 Be at 1.59 Å. Those two atoms are 1.59 Å apart.", "point_group": "Cs", "atoms_Å": {"Be#1": "0.000 0.000 0.000", "O#2": "-0.744 1.194 -0.738", "C#3": "-1.743 1.850 0.039", "C#4": "0.036 1.844 -1.747", "C#5": "0.918 -0.964 -0.960", "C#6": "-0.957 -0.958 0.930", "C#7": "0.959 0.931 0.965"}, "largest_force_left_eV/Å": 0.004}, "electrons_in_r²SCAN": {"net_spin_μB": 0, "least_gap_within_one_spin_at_the_k_point_eV": 1.88, "energies_of_other_net_spins_above_it_unrelaxed_eV": {"2 μB": 1.79}}, "top_of_the_host's_phonon_bands_in_r²SCAN": "1349 cm⁻¹, from the force constants of a perfect cell of 216 sites.", "local_modes": "In r²SCAN none was found about O#2 and Be#1, whose motion is shared among the host's own modes, or only weakly localised.", "light_atoms_in_r²SCAN": [{"atom": "O#2", "neighbours_Å": {"C#3": 1.426, "C#4": 1.431, "Be#1": 1.589}, "principal_axes": [{"axis": "0.62 -0.78 -0.12", "force_constant_eV/Å²": 39.0, "own_wavenumber_cm⁻¹": 814, "quartiles_cm⁻¹": [500, 760, 1030]}, {"axis": "0.45 0.47 -0.76", "force_constant_eV/Å²": 37.5, "own_wavenumber_cm⁻¹": 799, "quartiles_cm⁻¹": [500, 770, 1000]}, {"axis": "-0.65 -0.41 -0.64", "force_constant_eV/Å²": 18.5, "own_wavenumber_cm⁻¹": 561, "quartiles_cm⁻¹": [430, 430, 580]}]}, {"atom": "Be#1", "neighbours_Å": {"O#2": 1.589, "C#5": 1.641, "C#6": 1.642, "C#7": 1.649}, "principal_axes": [{"axis": "0.70 -0.04 -0.71", "force_constant_eV/Å²": 33.2, "own_wavenumber_cm⁻¹": 1001, "quartiles_cm⁻¹": [730, 1020, 1210]}, {"axis": "-0.22 -0.96 -0.16", "force_constant_eV/Å²": 30.7, "own_wavenumber_cm⁻¹": 962, "quartiles_cm⁻¹": [710, 980, 1160]}, {"axis": "0.68 -0.27 0.69", "force_constant_eV/Å²": 22.2, "own_wavenumber_cm⁻¹": 818, "quartiles_cm⁻¹": [610, 840, 950]}]}], "own_wavenumber_of_Be#1_along_its_stiffest_axis": {"by_method_cm⁻¹": {"r²SCAN": 1001, "HSE06": 1009, "PBEsol": 989, "RPBE": 999, "r²SCAN in the larger cell": 997}, "methods'_range_as_%_of_their_mean": 2.0}, "bonds_by_method_Å": {"mean from O#2 to C#3 and C#4": {"r²SCAN": 1.429, "HSE06": 1.417, "PBEsol": 1.433, "RPBE": 1.439, "r²SCAN in the larger cell": 1.429}, "Be#1–O#2": {"r²SCAN": 1.589, "HSE06": 1.59, "PBEsol": 1.589, "RPBE": 1.59, "r²SCAN in the larger cell": 1.589}}, "host_crystal": {"primitive_cell_Å": ["0.0000 1.7799 -1.7799", "-1.7799 -1.7799 0.0000", "0.0000 1.7799 1.7799"], "supercell_matrices": {"96 sites": [[2, 4, 4], [0, 4, 1], [-2, 0, 3]]}}, "run_times": ["r²SCAN relaxation, force constants and local modes, in VASP, in the small cell (96 atoms): 1,337 s on 16 vCPUs (AMD EPYC).", "HSE06 relaxation and displacements, in VASP, in the small cell (96 atoms): 580 s on 16 vCPUs (Intel Xeon).", "PBEsol relaxation and displacements, in VASP, in the small cell (96 atoms): 351 s on 16 vCPUs (AMD EPYC).", "RPBE relaxation and displacements, in VASP, in the small cell (96 atoms): 239 s on 16 vCPUs (AMD EPYC).", "r²SCAN relaxation and displacements, in VASP, in the main cell (216 atoms): 795 s on 16 vCPUs (AMD EPYC).", "r²SCAN single point at another spin, in VASP, in the small cell (96 atoms): 99 s on 16 vCPUs (Intel Xeon)."]}